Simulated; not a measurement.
{"property": "local vibrational modes of a defect", "host": "β-Ga₂O₃", "formula": "Ga2O3", "defect": "Be on a site of Ga paired with S on a site of O", "symbol": "Be_Ga–S_O", "charge": "+1", "space_group_of_the_host": "C2/m", "series": ["Local modes of Be on a site of Ga paired with another defect, in β-Ga₂O₃", "Local modes of Be_Ga–S_O in β-Ga₂O₃, by charge", "Local modes of Be_Ga–S_O(+1) across hosts"], "method": "Every value is calculated by DFT, and not measured, in the plane-wave PAW program VASP 6.6.1, and is in the meta-GGA r²SCAN unless it's under another method's name. The cell has 80 sites, on the lattice of r²SCAN in our DFT code, with one mean-value k-point, a cutoff of 500 eV and the PAW files Be, Ga_d_GW, O_GW_new and S_GW. Its charge has a uniform background, and its forces no correction for that. Each run began with a rough one in PBEsol, from neutral atoms, whose mismatch in charge can set off a BRMIX warning there. The form and spin that it starts from were the lowest at this charge in HSE06, in a search of many sites, shapes and spins in our DFT code, on an earlier build, in which this charge is stable for some Fermi levels. That leaves out states whose carrier spreads into the host's bands. Such a search misses a lower form in about 4% of cases. r²SCAN relaxed that start, and moved each light atom (Be#1 and S#2) by ±0.02 Å along three axes. The other force constants began as the perfect supercell's in r²SCAN, with guessed springs for new bonds. Those that a local mode needs were then calculated, by further moves along it, until at least 95% of it lay along calculated moves. That analysis is by our own code. To compare methods, the screened hybrid HSE06 and the GGAs PBEsol and RPBE were each set to relax the defect in that cell, and to move it there along the highest of those modes, up to three (only the highest of a degenerate set), allowing for a small change in their shape. All keep that one lattice. Each method's own would change its values. There is no dispersion term, spin–orbit coupling, temperature or zero-point expansion of the lattice.", "lab_check": "For modes of heavier atoms, r²SCAN passed a check against 45 measured lines in semiconductors, with none in an oxide. It found no mode for one. Its harmonic values of the rest were 2.0% off on average and 9% at worst, and its changes between defects in one host were 8% off, with the right sign in 269 of the 270 that were over 3%. HSE06 was about 2% off, and PBEsol and RPBE 3 to 4% too low. Over both H and heavier atoms, 45 isotope shifts were 4.6% off. Most of the measured lines were read in abstracts, reviews and tables, and no mode in a gap of the host's bands was among them.", "known_error": "In 95 defects in oxides, nitrides and other crystals with wide gaps, a cell of about twice this size changed local modes by 0.5% on average and 2.6% at most, but for one that relaxed otherwise. A 2×2×2 k-mesh changed those of about 120 defects by 0.2% on average and 3% at most. Harder PAW files at 950 eV changed 115 defects' modes by 0.5% on average and 7% at most. Moving every atom changed three defects' by at most 0.2%. A mode near a band's edge can count as local in one cell and not in another, and one can be missed if it's weakly localised, above all in a gap, or if it lies mostly on a displaced neighbour. Under 1,000 cm⁻¹ HSE06's values, which come from its forces, are now and then rough. ", "definitions": "A local mode here lies outside the perfect crystal's phonon bands (over 1% above their top, or in a gap and 2.5% clear of them), and has at least 30% of its kinetic energy on the light atoms and their neighbours. The defect's other atoms may have modes of their own, which are given apart, and only where they were calculated and lie over 2% above the bands. The point group is that of the atoms within about 3 Å of the defect, to 0.05 Å. Modes that it makes degenerate are given as one, at their mean, since the cell's shape and its k-points can split them, and can lower the point group too. Wavenumbers are harmonic unless they're called anharmonic, and are for each element's commonest isotope. Whether a mode shows in infrared absorption or Raman scattering isn't calculated. A light atom's force constants and own wavenumbers are with every other atom held, along its three principal axes, and aren't lines of a spectrum. Its quartiles are those of the wavenumbers among which its kinetic energy along that axis is shared once all atoms move. Inside the host's bands these are rough, since they rest mostly on the perfect crystal's force constants, and are no sharp lines. A small v is a vacancy.", "structure_in_r²SCAN": {"shape": "One Be lies 0.50 Å from a 4-fold site of Ga, with 3 O at 1.60 to 1.66 Å and 1 S at 2.14 Å. One S lies 0.63 Å from a 3-fold site of O, with 1 O at 1.71 Å, 1 Be at 2.14 Å and 2 Ga at 2.34 to 2.61 Å. Those two atoms are 2.14 Å apart. Of the host's other atoms, these have drawn apart: Ga–O from 1.94 to 2.95 Å.", "point_group": "C1", "atoms_Å": {"Be#1": "0.000 0.000 0.000", "S#2": "-1.036 -0.183 -1.859", "O#3": "0.806 1.372 -0.148", "O#4": "0.838 -1.374 -0.063", "O#5": "-1.388 0.057 0.903", "O#6": "-2.513 -0.943 -1.438", "Ga#7": "-0.214 -1.622 -3.518", "Ga#8": "-0.266 1.648 -3.553"}, "largest_force_left_eV/Å": 0.005}, "electrons_in_r²SCAN": {"net_spin_μB": 0, "least_gap_within_one_spin_at_the_k_point_eV": 2.8, "energies_of_other_net_spins_above_it_unrelaxed_eV": {"2 μB": 2.39}}, "top_of_the_host's_phonon_bands_in_r²SCAN": "809 cm⁻¹, from the force constants of a perfect cell of 170 sites. Those lack the long-range field of the longest longitudinal optical waves, which may lie higher, or in a gap. Without that field a gap among the optical bands can also close, and a mode in it then isn't listed.", "local_modes": [{"r²SCAN_wavenumber_cm⁻¹": 840, "degeneracy": 1, "lies": "4% above the host's phonon bands, but so near them that the longest longitudinal optical waves, which the cell lacks, may reach it", "shares_of_its_kinetic_energy": {"Be#1": 0.61, "O#3": 0.17, "O#4": 0.08}, "moves_for_a_longest_of_1": {"Be#1": "-0.16 -0.98 0.08", "O#3": "0.12 0.38 -0.04", "O#4": "-0.05 0.27 0.01", "O#5": "0.02 0.08 -0.02"}, "changes_of_bonds_with_those_moves": {"Be#1–O#3": 1.32, "Be#1–O#4": -1.01, "Be#1–O#5": -0.18}, "isotopes_in_r²SCAN": [{"change": "¹⁸O in place of ¹⁶O at O#3", "wavenumber_cm⁻¹": 833, "shift_cm⁻¹": -7.3}], "by_method_cm⁻¹": {"r²SCAN": 840, "HSE06": 848, "PBEsol": 841, "RPBE": 860}, "methods'_range_as_%_of_their_mean": 2.4}], "light_atoms_in_r²SCAN": [{"atom": "Be#1", "neighbours_Å": {"O#3": 1.598, "O#4": 1.611, "O#5": 1.657, "S#2": 2.136}, "principal_axes": [{"axis": "-0.17 -0.98 0.07", "force_constant_eV/Å²": 17.9, "own_wavenumber_cm⁻¹": 734, "quartiles_cm⁻¹": [530, 840, 840]}, {"axis": "0.96 -0.18 -0.20", "force_constant_eV/Å²": 14.4, "own_wavenumber_cm⁻¹": 659, "quartiles_cm⁻¹": [480, 700, 780]}, {"axis": "0.21 0.04 0.98", "force_constant_eV/Å²": 9.73, "own_wavenumber_cm⁻¹": 542, "quartiles_cm⁻¹": [510, 550, 570]}]}, {"atom": "S#2", "neighbours_Å": {"O#6": 1.713, "Be#1": 2.136, "Ga#7": 2.344, "Ga#8": 2.611}, "principal_axes": [{"axis": "-0.90 -0.31 0.32", "force_constant_eV/Å²": 22.5, "own_wavenumber_cm⁻¹": 437, "quartiles_cm⁻¹": [240, 290, 660]}, {"axis": "0.21 0.33 0.92", "force_constant_eV/Å²": 16.6, "own_wavenumber_cm⁻¹": 376, "quartiles_cm⁻¹": [290, 360, 440]}, {"axis": "-0.39 0.89 -0.23", "force_constant_eV/Å²": 10.5, "own_wavenumber_cm⁻¹": 299, "quartiles_cm⁻¹": [260, 270, 320]}]}], "bonds_by_method_Å": {"mean from Be#1 to O#3, O#4 and O#5": {"r²SCAN": 1.622, "HSE06": 1.623, "PBEsol": 1.624, "RPBE": 1.616}, "S#2–O#6": {"r²SCAN": 1.713, "HSE06": 1.69, "PBEsol": 1.714, "RPBE": 1.727}}, "host_crystal": {"primitive_cell_Å": ["0.0000 3.0398 0.0000", "-1.3888 0.0000 5.6410", "6.1283 -1.5199 0.0022"], "supercell_matrices": {"80 sites": [[-1, 1, -1], [2, 0, -1], [-3, -1, -1]]}}, "run_times": ["r²SCAN relaxation, force constants and local modes, in VASP, in the small cell (80 atoms): 5,258 s on 16 vCPUs (AMD EPYC).", "HSE06 relaxation and displacements, in VASP, in the small cell (80 atoms): 2,799 s on 32 vCPUs (Intel Xeon).", "PBEsol relaxation and displacements, in VASP, in the small cell (80 atoms): 309 s on 16 vCPUs (Intel Xeon).", "RPBE relaxation and displacements, in VASP, in the small cell (80 atoms): 543 s on 16 vCPUs (AMD EPYC).", "r²SCAN single point at another spin, in VASP, in the small cell (80 atoms): 304 s on 16 vCPUs (AMD EPYC)."]}